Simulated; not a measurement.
{"formula": "ScNb3(PO4)6", "space_group": "R3", "property": "lattice thermal conductivity", "of": {"temperature_K": 300}, "method": {"name": "the phonons' Boltzmann equation with three-phonon, four-phonon and isotope scattering, and wave-like tunnelling between branches, on forces from r²SCAN", "program": "The DFT code, and phono3py 4.13, with our own scripts for the force constants, the four-phonon rates and the isotopes' scattering", "known_error": "In our test of r²SCAN near 300 K on 44 crystals that are bonded in three dimensions, it lay typically 13% above single crystals' measured values and 50% above polycrystals', and one in ten was off by a factor of 2. Our first tests had four-phonon rates from the quartic constants alone. With this record's method, on r²SCAN's or r²SCAN+rVV10's forces from the DFT code, 68 crystals' conductivities near 300 K lay a median of 12% above their measured values, and missed them by a factor of 1.3 on average. Most of those have no molecular ion."}, "notes": ["The crystal is taken as perfectly ordered, and any mixing of its elements on one kind of site, as in a solid solution, would usually lower the conductivity, and greatly if their masses differ widely.", "The conductivity is a mean over directions, for the perfect lattice as it is at 0 K, whether or not that survives to this temperature.", "The force constants were fitted to the forces in 92 randomly displaced supercells, with Born charges found by perturbation theory with r²SCAN.", "The strongest bonds set the cubic forces' share, which says little of a loosely held atom.", "The carriers' medians are weighted by the heat that each mode carries, and that of the free path needn't be the product of the other two. These medians follow whichever modes still carry the heat, so more scattering can raise them.", "Branches are counted from the lowest at each wavevector.", "The phonons' mesh has 225 wavevectors, and a listed mode's share of the heat is that of all its equivalent wavevectors together. The modes nearest Γ also stand for the longer waves that the mesh misses, so their shares, and those of the lowest frequencies, depend on the mesh.", "Tunnelling between branches is in the conductivity, and is left out of the shares of the heat and of the medians.", "An element's sites are numbered in the order in which the structure lists them.", "Wavevectors q are in the reciprocal axes of the conventional cell.", "The remaining notes are on the crystal's structure and ground state.", "In a wide-gap oxide of Ti, V, Nb, Ta, Mo or W, the gap in r²SCAN is typically 0 to 15% below the measured edge of absorption, by our tests."], "structure": {"cell": {"a": 8.711, "c": 22.329}, "sites": [["Sc", "3a", 0, 0, 0.001], ["Nb", "3a", 0, 0, 0.2197], ["Nb", "3a", 0, 0, 0.5017], ["Nb", "3a", 0, 0, 0.7189], ["P", "9b", 0.0516, 0.3858, 0.7764], ["P", "9b", 0.0561, 0.6724, 0.2777], ["O", "9b", 0.0254, 0.8317, 0.2695], ["O", "9b", 0.0503, 0.2128, 0.0566], ["O", "9b", 0.0478, 0.2071, 0.7667], ["O", "9b", 0.1462, 0.4761, 0.1217], ["O", "9b", 0.1539, 0.668, 0.2211], ["O", "9b", 0.161, 0.4708, 0.8335], ["O", "9b", 0.1642, 0.7167, 0.6179], ["O", "9b", 0.1806, 0.7161, 0.3321]], "relaxed_in": "r²SCAN", "starting_structure": "a guess, made by putting other elements into another crystal's structure, and relaxing or resizing it with learned potentials"}, "values": {"conductivity_W_per_m_K": 1.9, "conductivity_by_axis_W_per_m_K": {"a": 2.0, "b": 2.0, "c": 1.7}, "isotopically_pure_conductivity_W_per_m_K": 1.9, "conductivity_in_100_nm_grains_W_per_m_K": 1.7, "conductivity_by_axis_within_one_100_nm_grain_W_per_m_K": {"a": 1.7, "b": 1.7, "c": 1.5}, "frequency_below_which_heat_is_carried_in_100_nm_grains_cm-1": {"50%": 78, "90%": 272}, "percent_of_heat_by_the_lowest_three_branches_in_100_nm_grains": 47, "lattice_thermal_diffusivity_mm2_per_s": 1.0, "isochoric_heat_capacity_MJ_per_m3_K": 1.85, "heat_carriers": {"median_free_path_nm": null, "median_speed_km_per_s": 2.7, "median_lifetime_ps": null, "percent_of_heat_capacity_that_carries_half_the_heat": null}, "frequency_below_which_heat_is_carried_cm-1": {"50%": 57, "90%": 255}, "percent_of_heat_by_frequency_cm-1": {"0 to 50": 46, "50 to 100": 20, "100 to 150": 13, "150 to 200": 6, "200 to 250": 4, "250 to 300": 4, "300 to 350": 2, "over 350": 5}, "percent_of_heat_by_branch": {"1": 20, "2": 31, "3": 6, "4": 2, "5": 4, "6": 3, "7 to 102": 36}, "modes_that_carry_the_most_heat": [{"branch": 2, "at": "q = (1/5, 0, 0)", "equivalent_wavevectors": 6, "frequency_cm-1": 36, "speed_km_per_s": 4.1, "lifetime_ps": null, "percent_of_heat": null}, {"branch": 2, "at": "q = (0, 1/5, 1/3)", "equivalent_wavevectors": 6, "frequency_cm-1": 36, "speed_km_per_s": 3.3, "lifetime_ps": null, "percent_of_heat": null}, {"branch": 1, "at": "q = (0, 1/5, 1/3)", "equivalent_wavevectors": 6, "frequency_cm-1": 32, "speed_km_per_s": 3.6, "lifetime_ps": null, "percent_of_heat": null}, {"branch": 2, "at": "q = (1/5, 0, 1/3)", "equivalent_wavevectors": 6, "frequency_cm-1": 44, "speed_km_per_s": 4.0, "lifetime_ps": null, "percent_of_heat": null}, {"branch": 1, "at": "q = (1/5, 0, 1/3)", "equivalent_wavevectors": 6, "frequency_cm-1": 36, "speed_km_per_s": 3.8, "lifetime_ps": null, "percent_of_heat": null}, {"branch": 1, "at": "q = (1/5, 0, 0)", "equivalent_wavevectors": 6, "frequency_cm-1": 34, "speed_km_per_s": 3.6, "lifetime_ps": null, "percent_of_heat": null}, {"branch": 2, "at": "q = (0, 0, 1/3)", "equivalent_wavevectors": 2, "frequency_cm-1": 21, "speed_km_per_s": 4.2, "lifetime_ps": null, "percent_of_heat": null}, {"branch": 2, "at": "q = (0, 1/5, 2/3)", "equivalent_wavevectors": 6, "frequency_cm-1": 48, "speed_km_per_s": 3.4, "lifetime_ps": null, "percent_of_heat": null}], "heat_capacity_weighted_anharmonic_linewidth_percent_of_frequency": 2.5, "cubic_forces_at_classical_thermal_displacements_percent_of_harmonic": 13, "four_phonon_percent_of_heat_carrying_phonons_scattering": 9, "tunnelling_percent_of_conductivity": 34}, "ground_state": {"method": "r²SCAN", "program": "dft", "energy_above_hull_meV_per_atom": 0, "magnetic_order": "none"}, "notes_on_the_results": {"notes": ["The isotopes' scattering is by Tamura's formula, with each atom's density of modes from our own sum over 9,803 wavevectors, in place of phono3py's widths.", "The four-phonon rates are our own sum of the golden rule. Beside the quartic constants, their amplitude has the cubic ones in second order, which cancel much of the quartic term where stiff bonds swing.", "Resonances, which the three-phonon rates already count, are subtracted from the four-phonon ones, and a rate that then falls below zero is set to zero.", "The mean conductivity may not be converged, since in the relaxation-time approximation it changes by 17% between a coarser mesh of phonons and this one.", "The conductivity along c may not be converged, since the mesh of phonons has no more wavevectors along c than the coarser one that checks it.", "The values along a and b are rough, since in the relaxation-time approximation they change by 26% between a coarser mesh of phonons and this one.", "In a piezoelectric crystal single modes' lifetimes are sensitive to the dynamical quadrupoles, which are left out. So the listed modes have no lifetimes or shares of the heat, and only the speed is given for the carriers.", "The conductivity would be 7% higher without four-phonon scattering, and unchanged in the relaxation-time approximation.", "Our own correction for the longest sound waves, which phono3py's mesh samples poorly, gives 10% of the conductivity.", "The grains' walls are taken to scatter every phonon. The conductivity in grains includes 0.66 W/(m K) of tunnelling, which was calculated again with the walls' scattering added to the modes' widths. The values by axis within one grain include tunnelling.", "Tunnelling isn't calculated again for the mean values without four-phonon scattering and with one isotope of each element, but is held at 0.65 W/(m K).", "By the fitted force constants, the lowest optical mode at Γ is 59 cm⁻¹, with 90% of its kinetic energy on O (20% on O8 and 18% on O5); and the lowest mode of the waves that double the cell, at q = (1/2, 0, 1/2), is 43 cm⁻¹, with 67% of its kinetic energy on O (14% on O5 and 11% on O7) and 19% on P (11% on P2). A mode can be low because its atoms are heavy, so these shares needn't show which atom is held most loosely.", "A separate calculation of its harmonic spectrum, by frozen waves, found no imaginary mode at its own wavevectors."]}, "run_times": {"this_property": ["Drawing of randomly displaced supercells: 6 s on 4 vCPUs (AMD EPYC).", "r²SCAN single point, 96 runs: from 9 s (102 atoms, 2 k-points) to 49 s (136 atoms, 2×2×2 k-mesh) on 16 vCPUs, summing to 33 min.", "r²SCAN DFPT permittivity and Born charges with their ground state (34 atoms, 25 k-points, further k-points of its own for the field's response): 27 s on 16 vCPUs (AMD EPYC).", "phono3py and our own script, phonon Boltzmann transport with three-phonon scattering and randomly sampled four-phonon processes, after a fit of force constants to given forces (34 atoms, 225 three-phonon q-points): 37 min on 16 vCPUs (AMD EPYC).", "Together these used 19 vCPU-hours."]}}